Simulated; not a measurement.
{"formula": "MgPd3Au2", "space_group": "Cmmm", "property": "plasma frequency and Fermi velocity", "method": {"name": "r²SCAN", "program": "The DFT code and BoltzTraP2 26.3.1", "known_error": "In our tests on 28 metals, its plasma frequencies missed the measured ones by 13% in the median and were mostly too high, most of all in the magnets Fe and FeSn, at 1.7 and 2.6 times the measured."}, "notes": ["BoltzTraP2 interpolated the bands from 2412 irreducible k-points. The sums over the Fermi surface are at 300 K, without spin–orbit coupling. The plasma frequency is Drude's, unscreened. All electrons are taken to have one mean free path λ, which isn't calculated. Correlations that make electrons heavier are left out."], "structure": {"cell": {"a": 4.074, "b": 12.241, "c": 3.83}, "sites": [["Mg", "2a", 0, 0, 0], ["Pd", "2c", 0.5, 0, 0.5], ["Pd", "4j", 0, 0.166, 0.5], ["Au", "4i", 0, 0.3365, 0]], "relaxed_in": "r²SCAN", "starting_structure": "a guess, made by putting other elements into another crystal's structure, and relaxing or resizing it with learned potentials"}, "values": {"plasma_frequency_eV": 5.11, "rms_fermi_velocity_1e5_m_per_s": 7.02, "resistivity_times_mean_free_path_1e-16_ohm_m2": 15.1, "lowest_plasma_frequency_eV": 4.67, "highest_plasma_frequency_eV": 5.4, "resistivity_times_mean_free_path_along_best_axis_1e-16_ohm_m2": 13.4, "resistivity_times_mean_free_path_along_worst_axis_1e-16_ohm_m2": 17.3}, "ground_state": {"method": "r²SCAN", "program": "dft", "energy_above_hull_meV_per_atom": 0, "magnetic_order": "none"}, "notes_on_the_results": {"notes": ["The plasma frequency is 5.40 eV along a, 5.22 along c and 4.67 along b, with a root mean square of 5.11. On their own k-mesh, these sums have 0.32 states per eV and atom at the Fermi level.", "The resistivity times λ is 13.4 × 10⁻¹⁶ Ω m² along a, 15.2 along c and 17.3 along b, with a harmonic mean of 15.1."]}, "run_times": {"this_property": ["r²SCAN single point with band energies, 4 runs (6 atoms, 480 k-points): from 18 s (bands at 136 k-points) to 29 s (bands at 320 k-points) on 4 vCPUs (AMD EPYC), summing to 99 s.", "r²SCAN single point with band energies, 4 runs (6 atoms, 480 k-points): from 9 s (bands at 342 k-points) to 18 s (bands at 1,206 k-points) on 16 vCPUs (AMD EPYC), summing to 58 s.", "BoltzTraP2, band interpolation and Boltzmann transport, 4 runs (6 atoms, 5 bands): from 11 s (136 irreducible k-points) to 38 s (2,412 irreducible k-points) on 4 vCPUs (Intel Xeon), summing to 75 s.", "Together these used 27 vCPU-minutes."]}}